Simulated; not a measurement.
{"material": "amorphous Si₈₉Y₁₁ oxide", "family": "silicate, aluminate and oxynitride glasses", "design": {"Al": 0, "Mg": 0, "Sr": 0, "La": 0, "Y": 11, "Sc": 0, "Ta": 0, "Ti": 0, "nitrogen": 0}, "nominal_atomic_percent": {"Si": 30.22, "Y": 3.73, "O": 66.04}, "method": "One small cell of this glass, which a learned potential quenched from the melt. r²SCAN in the DFT code relaxed the atoms without spin, in a cell whose volume the potential had set, and HSE06 was run on the result. A gap lies between a cell's highest filled and lowest empty levels at Γ, so tail and defect states count. The formation energy is from the elements' crystals and O₂ and N₂ molecules, with no correction. The quench is many orders of magnitude faster than any real melt's, and the glass has no hydrogen or pores, so a deposited film may be denser or lighter. This composition may crystallise or unmix when it is really melted.", "check_against_measurements": "None of these values has been checked against measurements.", "atoms_in_the_cell": {"O": 53, "Si": 25, "Y": 2}, "shows_crystalline_order": false, "formation_energy_ev_per_atom": -2.976, "r2scan_gap_ev": 5.332, "hse06_gap_ev": 6.429, "relaxation": {"converged": true, "steps": 8, "energy_change_ev": -0.087, "largest_force_left_ev_per_angstrom": 0.042}, "structure_from_the_learned_potential": {"cubic_cell_side_angstrom": 10.633, "positions_angstrom": {"O": [[2.598, 2.5, 2.915], [5.559, 10.439, 3.332], [8.36, 5.503, 6.06], [5.7, 2.831, 8.281], [6.188, 4.089, 10.559], [9.747, 8.649, 5.387], [1.21, 1.643, 5.258], [1.774, 5.25, 10.034], [9.436, 4.397, 8.038], [5.263, 9.491, 5.861], [4.201, 7.366, 1.25], [0.639, 6.499, 5.714], [9.504, 6.165, 3.922], [1.207, 0.593, 8.933], [5.937, 1.318, 10.429], [4.371, 8.145, 3.769], [7.756, 10.43, 1.533], [0.975, 4.041, 1.602], [8.152, 8.981, 9.983], [2.74, 4.289, 4.975], [8.706, 6.904, 8.414], [7.9, 9.594, 3.973], [9.739, 4.807, 10.587], [0.502, 6.617, 1.21], [9.697, 0.392, 10.481], [3.841, 2.056, 5.239], [5.61, 10.483, 8.293], [0.68, 8.018, 3.394], [0.016, 2.663, 9.545], [1.295, 1.483, 0.846], [8.08, 2.75, 9.629], [4.935, 3.563, 3.394], [10.596, 2.024, 2.999], [3.117, 10.341, 4.471], [1.991, 8.797, 1.132], [5.669, 5.971, 3.041], [9.891, 3.554, 5.005], [6.802, 5.194, 8.194], [2.668, 5.637, 7.604], [6.664, 6.797, 10.171], [2.364, 2.87, 7.661], [9.407, 0.79, 5.103], [9.955, 8.932, 1.339], [5.562, 4.84, 5.56], [7.54, 4.307, 3.862], [6.536, 8.186, 7.923], [4.313, 9.69, 10.563], [2.771, 0.36, 6.96], [4.432, 5.443, 9.302], [3.617, 1.241, 9.333], [6.483, 8.274, 2.177], [7.729, 10.077, 6.563], [2.949, 7.594, 9.591]], "Si": [[10.378, 1.973, 4.596], [3.513, 3.202, 4.065], [2.468, 1.351, 8.224], [8.888, 9.825, 0.528], [4.884, 0.317, 9.669], [6.442, 2.691, 9.689], [10.467, 7.351, 4.634], [7.522, 7.772, 9.152], [4.584, 9.626, 4.387], [1.226, 2.523, 2.075], [0.645, 8.112, 1.779], [6.919, 9.734, 2.725], [3.361, 8.413, 0.317], [2.897, 6.033, 9.139], [8.832, 4.868, 4.646], [0.598, 5.182, 0.531], [0.387, 1.219, 10.155], [9.399, 3.638, 9.503], [6.273, 9.587, 7.131], [8.305, 5.534, 7.647], [6.019, 5.407, 9.645], [2.678, 0.91, 5.463], [8.74, 9.924, 5.289], [5.168, 7.402, 2.555], [5.937, 4.704, 4.016]], "Y": [[4.385, 3.996, 7.099], [1.161, 4.611, 6.431]]}}, "structure_relaxed_by_dft": {"cubic_cell_side_angstrom": 10.633, "positions_angstrom": {"O": [[2.629, 2.44, 2.876], [5.57, 10.481, 3.314], [8.309, 5.449, 6.08], [5.71, 2.784, 8.372], [6.177, 4.097, 10.632], [9.725, 8.663, 5.381], [1.226, 1.698, 5.258], [1.731, 5.241, 9.95], [9.345, 4.332, 8.084], [5.288, 9.576, 5.858], [4.209, 7.364, 1.294], [0.588, 6.519, 5.741], [9.453, 6.176, 3.945], [1.192, 0.614, 8.881], [5.907, 1.297, 10.507], [4.391, 8.196, 3.794], [7.784, 10.423, 1.509], [1.033, 3.996, 1.536], [8.138, 8.939, 9.981], [2.678, 4.347, 4.804], [8.648, 6.854, 8.408], [7.9, 9.645, 3.966], [9.735, 4.822, 10.601], [0.578, 6.578, 1.224], [9.699, 0.339, 10.426], [3.837, 2.148, 5.226], [5.643, 10.527, 8.311], [0.658, 8.003, 3.399], [0.007, 2.669, 9.602], [1.285, 1.413, 0.83], [8.066, 2.719, 9.766], [4.925, 3.595, 3.317], [10.623, 2.036, 2.983], [3.139, 10.407, 4.462], [2.007, 8.789, 1.146], [5.691, 6.013, 3.091], [9.905, 3.571, 4.99], [6.742, 5.153, 8.222], [2.74, 5.662, 7.569], [6.599, 6.806, 10.15], [2.401, 2.884, 7.66], [9.441, 0.802, 5.084], [9.968, 8.88, 1.309], [5.539, 4.788, 5.538], [7.53, 4.288, 3.853], [6.528, 8.215, 7.903], [4.334, 9.656, 10.552], [2.81, 0.402, 6.937], [4.404, 5.378, 9.333], [3.602, 1.216, 9.342], [6.487, 8.306, 2.193], [7.752, 10.108, 6.572], [2.971, 7.562, 9.622]], "Si": [[10.4, 1.992, 4.576], [3.507, 3.231, 3.999], [2.475, 1.362, 8.207], [8.895, 9.782, 0.51], [4.882, 0.315, 9.686], [6.428, 2.679, 9.793], [10.436, 7.356, 4.644], [7.487, 7.751, 9.133], [4.598, 9.686, 4.384], [1.253, 2.482, 2.04], [0.666, 8.083, 1.782], [6.921, 9.771, 2.713], [3.379, 8.392, 0.338], [2.898, 6.021, 9.123], [8.806, 4.862, 4.655], [0.615, 5.161, 0.502], [0.381, 1.195, 10.133], [9.371, 3.623, 9.562], [6.288, 9.632, 7.133], [8.246, 5.47, 7.665], [5.984, 5.386, 9.684], [2.705, 0.98, 5.45], [8.742, 9.953, 5.283], [5.182, 7.433, 2.594], [5.927, 4.693, 4.0]], "Y": [[4.449, 3.983, 7.152], [1.251, 4.632, 6.359]]}}, "run_times": ["a learned potential's quench at 7 K/ps in LAMMPS, 4 melts to a run, 4 runs (398 to 400 atoms): 2,809 to 2,851 s each on 4 vCPUs (AMD EPYC).", "a learned potential's quench of 6 small cells in LAMMPS (80 atoms): 193 s on 4 vCPUs (AMD EPYC).", "r²SCAN relaxation, 6 runs (80 to 82 atoms): 25 to 94 s each on 16 vCPUs (AMD EPYC, Intel Xeon).", "r²SCAN single point, 6 runs (80 to 82 atoms): 5 to 9 s each on 16 vCPUs (AMD EPYC).", "HSE06 single point, 6 runs (80 to 82 atoms): 9 to 33 s each on 16 vCPUs (AMD EPYC, Intel Xeon)."]}